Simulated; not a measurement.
{"material": "Cmcm Ta₃N₅(001) on P-3m1 ZrSe₂(0001)", "family": "junctions of semiconductors and insulators", "design": {"substrate": "ZrSe2", "film": "Ta3N5", "fit": 1}, "method": "One abrupt interface between two stoichiometric slabs in vacuum, at 0 K, with the film strained to the substrate. Indices are on the axes of each space group's standard setting. Each crystal was relaxed beforehand in r²SCAN+rVV10 in VASP. The learned potential PET-MAD ranked its faces and endings, and with D3 chose the arrangement, and but for magnetic metals and some other magnets set the film's thinning and inner displacements and each slab's far face, which DFT holds as they are. r²SCAN+rVV10 in our DFT code (PAW, 480 eV, dipole correction) relaxed up to 6 Å on each side of the interface, and the same atoms of each slab alone, for up to three pairs of endings. The values are those of the pair with the highest work of separation less the cost of its two cuts, which is the potential's less what the bare slabs gain in DFT. Band edges are those of the unstrained bulk crystals in HSE06, plus any spin–orbit shift from r²SCAN in VASP, lined up by the atoms' potentials in each slab's middle, and followed to the interface along any field there.", "check_against_measurements": {"summary": "The valence offsets were compared with published measurements on 103 pairs, whatever face was measured, and the conduction offsets on 40, many of them derived from measured gaps. They were 0.91 and 0.93 eV off (root mean square). Half of the valence offsets were within 0.38 eV, but 19 missed by over 1 eV, and the worst by 3.9 eV. Sorted afterwards, those with a face that is said to be made neutral by a partly filled plane, or with a warning of a field, did no better than predicting no change, and those with a gap of over 6 eV were about 1.2 eV off. The work and the dipole are unchecked. About a fifth of the library was added after this comparison: most of its magnets, ordered alloys and semimetals, every crystal of over 24 atoms, and those with Pr, Nd or a noble gas.", "properties": {"valence offset": {"bar": "missed, with a mean error in a change of 0.92 eV, against a bar of 0.35 and 1.76 for predicting no change", "least_change_taken_as_resolved": "0.95 eV"}, "conduction offset": {"bar": "missed, with a mean error in a change of 0.70 eV, against a bar of 0.35 and 1.42 for predicting no change", "least_change_taken_as_resolved": "0.95 eV"}}}, "known_limit": "Our DFT code often warns that a k-mesh, which is shifted off Γ, lacks the crystal's symmetry. For 107 bulk crystals with that warning, the HSE06 gaps were within 0.1 eV of VASP's. Its effect on the slabs is untested.", "warnings": ["Nothing tests how far the two crystals would react in time, or whether this interface could be grown. Other faces, endings or oxygen contents can give very different values."], "caution": "Some of these results are doubtful; see the notes after them.", "substrate": {"formula": "ZrSe2", "space_group": "P-3m1", "lattice_lengths_A": [3.796, 3.796, 6.192], "face": "(0001)", "cells_in_the_ending": 1, "outer_planes_before_relaxing": "Se, Zr at 1.6 Å", "on_the_relaxed_bare_face": "each element's outermost atom lies at a depth of 0.0 Å for Se and 1.6 Å for Zr", "hse06_gap_eV": 0.85, "r2scan_rvv10_gap_without_spin_orbit_coupling_eV": 0.6, "spin_orbit_coupling_included": true, "bare_ionisation_energy_eV": 5.94, "bare_electron_affinity_eV": 5.1}, "film": {"formula": "Ta3N5", "space_group": "Cmcm", "lattice_lengths_A": [3.874, 10.24, 10.272], "face": "(001)", "cells_in_the_ending": 1, "outer_planes_before_relaxing": "TaN, N at 0.6 Å, TaN at 2.0 Å", "on_the_relaxed_bare_face": "each element's outermost atom lies at a depth of 0.0 Å for N and 0.3 Å for Ta", "note": "The lattice lengths are the unstrained crystal's, and the bare levels the strained film's.", "hse06_gap_eV": 2.24, "r2scan_rvv10_gap_without_spin_orbit_coupling_eV": 1.58, "spin_orbit_coupling_included": true, "bare_ionisation_energy_eV": 5.6, "bare_electron_affinity_eV": 3.36}, "fit": "4 cells of Ta₃N₅(001) on 6 of ZrSe₂(0001), with [100] along [11-20], in 74.9 Å² and 232 atoms; the film is strained by −2.0% and −3.7% in the plane and +2.3% along its normal", "values": {"valence_offset_eV": 0.27, "conduction_offset_eV": 1.66, "work_of_separation_J_per_m2": 0.48, "shortest_distance_across_A": 2.93, "interface_dipole_eV": -0.08, "alignment": "staggered (type II), with the lower conduction edge in ZrSe₂ and the higher valence edge in Ta₃N₅"}, "standard_errors": {"valence_offset_eV": 0.2, "conduction_offset_eV": 0.2, "interface_dipole_eV": 0.2}, "definitions": {"valence_offset_eV": "The film's valence edge less the substrate's.", "conduction_offset_eV": "The film's conduction edge less the substrate's.", "work_of_separation_J_per_m2": "The energy to part the interface into two relaxed slabs, with the film still strained.", "shortest_distance_across_A": "The shortest distance between an atom of the substrate and one of the film.", "interface_dipole_eV": "How far joining raises the film's levels against the substrate's, from where a common vacuum level puts them.", "standard_errors": "Rough allowances for tied endings, a field in a slab, charge in r²SCAN's bands or a semimetal's gap on the k-mesh. They aren't statistical, and leave out the method's own error."}, "search": ["the learned potential PET-MAD, with D3's dispersion, relaxed 32 placings, and has a work of separation of 0.75 J/m² for this one", "ZrSe₂ ends, before relaxing and in one cell of its face, in Se, Zr at 1.6 Å", "Ta₃N₅ ends, before relaxing and in one cell of its face, in TaN, N at 0.6 Å, TaN at 2.0 Å"], "other_endings": [], "bonding": "shortest distance across 2.93 Å (Ta–Se, the film's atom first); contacts within 1.17 times their covalent radii and 0.7 Å of both atoms' shortest: Ta–Se 5.3 per nm² at 2.93–3.03 Å", "structure": {"cell_A": [[3.796, 0.0, 0.0], [0.0, 19.724, 0.0], [0.0, 0.0, 64.0]], "symbols": "Se Zr Se Se Zr Se Se Zr Se Se Zr Se Se Zr Se Se Zr Se Se Zr Se Se Zr Se Se Zr Se Se Zr Se Se Zr Se Se Zr Se Se Zr Se Se Zr Se Se Zr Se Se Zr Se Se Zr Se Se Zr Se Se Zr Se Se Zr Se Se Zr Se Se Zr Se Se Zr Se Se Zr Se Ta N N Ta N N N Ta Ta N N Ta N N N Ta Ta N N Ta N N N Ta Ta N N Ta N N N Ta Ta N N Ta N N N Ta Ta N N Ta N N N Ta Ta N N Ta N N N Ta Ta N N Ta N N N Ta Ta N N Ta N N N Ta Ta N N Ta N N N Ta Ta N N Ta N N N Ta Ta N N Ta N N N Ta Ta N N Ta N N N Ta Ta N N Ta N N N Ta Ta N N Ta N N N Ta Ta N N Ta N N N Ta Ta N N Ta N N N Ta Ta N N Ta N N N Ta Ta N N Ta N N N Ta Ta N N Ta N N N Ta", "substrate_atoms": 72, "positions_from_the_learned_potential_A": [[1.9, 1.1, 7.37], [3.79, 19.72, 8.93], [3.79, 2.19, 10.49], [1.9, 1.1, 13.5], [0.0, 0.0, 15.07], [3.8, 2.19, 16.64], [1.9, 1.1, 19.7], [0.0, 0.0, 21.26], [3.8, 2.19, 22.83], [1.92, 1.09, 25.84], [3.78, 19.66, 27.36], [0.17, 2.14, 29.01], [0.0, 4.38, 7.37], [1.89, 3.28, 8.93], [1.9, 5.48, 10.49], [3.8, 4.38, 13.5], [1.9, 3.29, 15.07], [1.9, 5.48, 16.64], [3.8, 4.38, 19.7], [1.9, 3.29, 21.26], [1.9, 5.48, 22.83], [0.18, 4.33, 25.87], [2.08, 3.24, 27.41], [2.12, 5.49, 28.94], [1.9, 7.67, 7.37], [3.79, 6.57, 8.93], [3.79, 8.77, 10.49], [1.9, 7.67, 13.5], [-0.0, 6.57, 15.07], [3.8, 8.77, 16.64], [1.9, 7.67, 19.7], [-0.0, 6.57, 21.26], [3.8, 8.77, 22.83], [2.04, 7.65, 25.77], [0.16, 6.59, 27.32], [0.03, 8.72, 28.95], [0.0, 10.96, 7.37], [1.89, 9.85, 8.93], [1.9, 12.05, 10.49], [-0.0, 10.96, 13.5], [1.9, 9.86, 15.07], [1.9, 12.05, 16.64], [-0.0, 10.96, 19.7], [1.9, 9.86, 21.26], [1.9, 12.05, 22.83], [3.76, 10.95, 25.84], [1.9, 9.8, 27.36], [1.72, 12.0, 29.01], [1.9, 14.24, 7.37], [3.79, 13.14, 8.93], [3.79, 15.34, 10.49], [1.9, 14.25, 13.5], [-0.0, 13.15, 15.07], [-0.0, 15.34, 16.64], [1.9, 14.25, 19.7], [-0.0, 13.15, 21.26], [-0.0, 15.34, 22.83], [1.72, 14.19, 25.87], [3.6, 13.1, 27.41], [3.57, 15.35, 28.94], [0.0, 17.53, 7.37], [1.89, 16.43, 8.93], [1.9, 18.63, 10.49], [3.8, 17.53, 13.5], [1.9, 16.44, 15.07], [1.9, 18.63, 16.64], [3.8, 17.53, 19.7], [1.9, 16.44, 21.26], [1.9, 18.63, 22.83], [3.65, 17.51, 25.78], [1.72, 16.45, 27.33], [1.86, 18.59, 28.95], [0.94, 1.03, 56.33], [2.84, 0.5, 56.63], [2.84, 17.58, 55.84], [2.84, 19.05, 54.67], [0.94, 0.09, 54.59], [2.84, 17.71, 53.15], [2.84, 0.55, 52.73], [0.94, 1.1, 52.53], [2.84, 18.58, 51.3], [0.94, 19.14, 51.14], [0.94, 1.98, 50.67], [0.94, 0.5, 49.3], [2.84, 19.54, 49.3], [0.94, 1.98, 47.92], [0.94, 19.14, 47.45], [2.84, 18.58, 47.29], [0.94, 1.12, 46.04], [2.84, 0.56, 45.89], [2.84, 17.72, 45.41], [2.84, 19.2, 44.04], [0.94, 0.16, 44.04], [2.84, 17.72, 42.66], [2.84, 0.56, 42.2], [0.94, 1.12, 42.04], [2.84, 18.58, 40.79], [0.94, 19.14, 40.63], [0.94, 1.98, 40.16], [0.94, 0.5, 38.79], [2.84, 19.54, 38.79], [0.94, 1.98, 37.41], [0.94, 19.14, 36.94], [2.84, 18.58, 36.78], [0.92, 1.11, 35.53], [2.82, 0.55, 35.35], [2.83, 17.72, 34.93], [2.82, 19.11, 33.38], [0.91, 0.13, 33.49], [2.95, 17.6, 32.22], [2.77, 0.53, 31.59], [0.89, 1.11, 31.71], [0.94, 10.89, 56.33], [2.84, 10.36, 56.63], [2.84, 7.72, 55.84], [2.84, 9.19, 54.67], [0.94, 9.96, 54.59], [2.84, 7.85, 53.15], [2.84, 10.41, 52.73], [0.94, 10.96, 52.53], [2.84, 8.72, 51.3], [0.94, 9.27, 51.14], [0.94, 11.84, 50.67], [0.94, 10.36, 49.3], [2.84, 9.68, 49.3], [0.94, 11.84, 47.92], [0.94, 9.27, 47.45], [2.84, 8.72, 47.29], [0.94, 10.98, 46.04], [2.84, 10.42, 45.89], [2.84, 7.85, 45.41], [2.84, 9.34, 44.04], [0.94, 10.02, 44.04], [2.84, 7.86, 42.66], [2.84, 10.42, 42.2], [0.94, 10.98, 42.04], [2.84, 8.72, 40.79], [0.94, 9.27, 40.63], [0.94, 11.84, 40.16], [0.94, 10.36, 38.79], [2.84, 9.68, 38.79], [0.94, 11.84, 37.41], [0.94, 9.27, 36.94], [2.84, 8.72, 36.78], [0.96, 10.97, 35.53], [2.85, 10.41, 35.35], [2.85, 7.86, 34.93], [2.86, 9.25, 33.38], [0.98, 9.99, 33.49], [2.73, 7.74, 32.22], [2.9, 10.39, 31.59], [0.99, 10.97, 31.71], [2.84, 5.96, 56.33], [0.94, 5.43, 56.63], [0.94, 2.79, 55.84], [0.94, 4.26, 54.67], [2.84, 5.02, 54.59], [0.94, 2.92, 53.15], [0.94, 5.48, 52.73], [2.84, 6.03, 52.53], [0.94, 3.79, 51.3], [2.84, 4.34, 51.14], [2.84, 6.91, 50.67], [2.84, 5.43, 49.3], [0.94, 4.74, 49.3], [2.83, 6.91, 47.92], [2.84, 4.34, 47.45], [0.94, 3.79, 47.29], [2.84, 6.05, 46.04], [0.94, 5.49, 45.89], [0.94, 2.92, 45.41], [0.94, 4.41, 44.04], [2.84, 5.09, 44.04], [0.94, 2.93, 42.66], [0.94, 5.49, 42.2], [2.84, 6.05, 42.04], [0.94, 3.79, 40.79], [2.84, 4.34, 40.63], [2.84, 6.91, 40.16], [2.84, 5.43, 38.79], [0.94, 4.74, 38.79], [2.83, 6.91, 37.41], [2.84, 4.34, 36.94], [0.94, 3.79, 36.78], [2.81, 6.05, 35.53], [0.91, 5.49, 35.37], [0.9, 2.92, 34.95], [0.86, 4.34, 33.45], [2.75, 5.07, 33.53], [0.92, 2.8, 32.32], [0.81, 5.43, 31.65], [2.72, 6.0, 31.72], [2.84, 15.82, 56.33], [0.94, 15.29, 56.63], [0.94, 12.65, 55.84], [0.94, 14.12, 54.67], [2.84, 14.89, 54.59], [0.94, 12.78, 53.15], [0.94, 15.34, 52.73], [2.84, 15.9, 52.53], [0.94, 13.65, 51.3], [2.84, 14.21, 51.14], [2.84, 16.77, 50.67], [2.84, 15.29, 49.3], [0.94, 14.61, 49.3], [2.83, 16.77, 47.92], [2.84, 14.2, 47.45], [0.94, 13.65, 47.29], [2.84, 15.91, 46.04], [0.94, 15.35, 45.89], [0.94, 12.78, 45.41], [0.94, 14.27, 44.04], [2.84, 14.95, 44.04], [0.94, 12.79, 42.66], [0.94, 15.36, 42.2], [2.84, 15.91, 42.04], [0.94, 13.65, 40.79], [2.84, 14.21, 40.63], [2.84, 16.77, 40.16], [2.84, 15.29, 38.79], [0.94, 14.61, 38.79], [2.83, 16.77, 37.41], [2.84, 14.2, 36.94], [0.94, 13.65, 36.78], [2.87, 15.92, 35.53], [0.97, 15.35, 35.37], [0.98, 12.79, 34.95], [1.02, 14.2, 33.45], [2.92, 14.94, 33.53], [0.97, 12.66, 32.32], [1.07, 15.29, 31.65], [2.96, 15.86, 31.72]], "relaxed_positions_A": [[1.9, 1.1, 7.37], [3.79, 19.72, 8.93], [3.79, 2.19, 10.49], [1.9, 1.1, 13.5], [0.0, 0.0, 15.07], [3.8, 2.19, 16.64], [1.9, 1.1, 19.7], [0.0, 0.0, 21.26], [3.8, 2.19, 22.83], [1.92, 1.09, 25.87], [3.79, 19.7, 27.43], [0.15, 2.19, 29.03], [0.0, 4.38, 7.37], [1.89, 3.28, 8.93], [1.9, 5.48, 10.49], [3.8, 4.38, 13.5], [1.9, 3.29, 15.07], [1.9, 5.48, 16.64], [3.8, 4.38, 19.7], [1.9, 3.29, 21.26], [1.9, 5.48, 22.83], [0.16, 4.35, 25.88], [2.06, 3.26, 27.43], [2.09, 5.51, 28.95], [1.9, 7.67, 7.37], [3.79, 6.57, 8.93], [3.79, 8.77, 10.49], [1.9, 7.67, 13.5], [0.0, 6.57, 15.07], [3.8, 8.77, 16.64], [1.9, 7.67, 19.7], [0.0, 6.57, 21.26], [3.8, 8.77, 22.83], [2.03, 7.69, 25.81], [0.15, 6.6, 27.36], [0.03, 8.74, 28.99], [0.0, 10.96, 7.37], [1.89, 9.85, 8.93], [1.9, 12.05, 10.49], [0.0, 10.96, 13.5], [1.9, 9.86, 15.07], [1.9, 12.05, 16.64], [0.0, 10.96, 19.7], [1.9, 9.86, 21.26], [1.9, 12.05, 22.83], [3.77, 10.96, 25.87], [1.9, 9.84, 27.43], [1.75, 12.05, 29.03], [1.9, 14.24, 7.37], [3.79, 13.14, 8.93], [3.79, 15.34, 10.49], [1.9, 14.25, 13.5], [0.0, 13.15, 15.07], [0.0, 15.34, 16.64], [1.9, 14.25, 19.7], [0.0, 13.15, 21.26], [0.0, 15.34, 22.83], [1.73, 14.21, 25.87], [3.63, 13.12, 27.43], [3.6, 15.37, 28.95], [0.0, 17.53, 7.37], [1.89, 16.43, 8.93], [1.9, 18.63, 10.49], [3.8, 17.53, 13.5], [1.9, 16.44, 15.07], [1.9, 18.63, 16.64], [3.8, 17.53, 19.7], [1.9, 16.44, 21.26], [1.9, 18.63, 22.83], [3.66, 17.55, 25.81], [1.74, 16.46, 27.36], [1.86, 18.6, 28.99], [0.94, 1.03, 56.36], [2.84, 0.49, 56.66], [2.84, 17.58, 55.87], [2.84, 19.05, 54.7], [0.94, 0.09, 54.62], [2.84, 17.71, 53.18], [2.84, 0.54, 52.76], [0.94, 1.1, 52.56], [2.84, 18.57, 51.33], [0.94, 19.13, 51.17], [0.94, 1.98, 50.7], [0.94, 0.49, 49.33], [2.84, 19.53, 49.33], [0.94, 1.98, 47.95], [0.94, 19.13, 47.48], [2.84, 18.58, 47.32], [0.94, 1.12, 46.07], [2.84, 0.56, 45.92], [2.84, 17.71, 45.44], [2.84, 19.2, 44.07], [0.94, 0.16, 44.07], [2.84, 17.72, 42.69], [2.84, 0.56, 42.23], [0.94, 1.12, 42.07], [2.84, 18.57, 40.82], [0.94, 19.13, 40.66], [0.94, 1.98, 40.19], [0.94, 0.49, 38.82], [2.84, 19.53, 38.81], [0.94, 1.98, 37.44], [0.94, 19.13, 36.97], [2.84, 18.58, 36.81], [0.93, 1.1, 35.58], [2.83, 0.55, 35.36], [2.83, 17.71, 34.95], [2.82, 19.08, 33.45], [0.91, 0.12, 33.51], [2.93, 17.6, 32.23], [2.78, 0.51, 31.58], [0.89, 1.08, 31.75], [0.94, 10.89, 56.36], [2.84, 10.36, 56.66], [2.84, 7.71, 55.87], [2.84, 9.19, 54.7], [0.94, 9.95, 54.62], [2.84, 7.84, 53.18], [2.84, 10.41, 52.76], [0.94, 10.96, 52.56], [2.84, 8.71, 51.33], [0.94, 9.27, 51.17], [0.94, 11.84, 50.7], [0.94, 10.35, 49.33], [2.84, 9.67, 49.33], [0.94, 11.84, 47.95], [0.94, 9.27, 47.48], [2.84, 8.71, 47.32], [0.94, 10.98, 46.07], [2.84, 10.42, 45.92], [2.84, 7.85, 45.44], [2.84, 9.34, 44.07], [0.94, 10.02, 44.07], [2.84, 7.85, 42.69], [2.84, 10.42, 42.23], [0.94, 10.98, 42.07], [2.84, 8.71, 40.82], [0.94, 9.27, 40.66], [0.94, 11.84, 40.19], [0.94, 10.35, 38.82], [2.84, 9.67, 38.81], [0.94, 11.84, 37.44], [0.94, 9.27, 36.97], [2.84, 8.71, 36.81], [0.96, 10.96, 35.58], [2.85, 10.42, 35.36], [2.85, 7.85, 34.95], [2.86, 9.22, 33.45], [0.97, 9.98, 33.51], [2.75, 7.74, 32.23], [2.9, 10.37, 31.58], [0.99, 10.94, 31.75], [2.84, 5.96, 56.36], [0.94, 5.43, 56.66], [0.94, 2.78, 55.87], [0.94, 4.26, 54.7], [2.84, 5.02, 54.62], [0.94, 2.91, 53.18], [0.94, 5.47, 52.76], [2.84, 6.03, 52.56], [0.94, 3.78, 51.33], [2.84, 4.34, 51.17], [2.84, 6.91, 50.7], [2.84, 5.42, 49.33], [0.94, 4.74, 49.33], [2.84, 6.91, 47.95], [2.84, 4.34, 47.48], [0.94, 3.78, 47.32], [2.84, 6.05, 46.07], [0.94, 5.49, 45.92], [0.94, 2.92, 45.44], [0.94, 4.4, 44.07], [2.84, 5.09, 44.07], [0.94, 2.92, 42.69], [0.94, 5.49, 42.23], [2.84, 6.05, 42.07], [0.94, 3.78, 40.82], [2.84, 4.34, 40.66], [2.84, 6.91, 40.19], [2.84, 5.42, 38.82], [0.94, 4.74, 38.81], [2.84, 6.91, 37.44], [2.84, 4.34, 36.97], [0.94, 3.78, 36.81], [2.82, 6.04, 35.59], [0.91, 5.49, 35.38], [0.92, 2.91, 34.96], [0.87, 4.31, 33.5], [2.77, 5.07, 33.54], [0.9, 2.81, 32.3], [0.83, 5.41, 31.64], [2.74, 5.98, 31.76], [2.84, 15.82, 56.36], [0.94, 15.29, 56.66], [0.94, 12.64, 55.87], [0.94, 14.12, 54.7], [2.84, 14.88, 54.62], [0.94, 12.77, 53.18], [0.94, 15.34, 52.76], [2.84, 15.89, 52.56], [0.94, 13.64, 51.33], [2.84, 14.2, 51.17], [2.84, 16.77, 50.7], [2.84, 15.29, 49.33], [0.94, 14.6, 49.33], [2.84, 16.77, 47.95], [2.84, 14.2, 47.48], [0.94, 13.64, 47.32], [2.84, 15.91, 46.07], [0.94, 15.35, 45.92], [0.94, 12.78, 45.44], [0.94, 14.27, 44.07], [2.84, 14.95, 44.07], [0.94, 12.79, 42.69], [0.94, 15.35, 42.23], [2.84, 15.91, 42.07], [0.94, 13.64, 40.82], [2.84, 14.2, 40.66], [2.84, 16.77, 40.19], [2.84, 15.29, 38.82], [0.94, 14.6, 38.81], [2.84, 16.77, 37.44], [2.84, 14.2, 36.97], [0.94, 13.64, 36.81], [2.86, 15.9, 35.59], [0.97, 15.35, 35.38], [0.97, 12.78, 34.96], [1.02, 14.17, 33.5], [2.91, 14.93, 33.54], [0.99, 12.67, 32.3], [1.05, 15.27, 31.64], [2.94, 15.84, 31.76]], "largest_force_eV_per_A": 0.035}, "notes_on_the_results": {"warnings": ["In r²SCAN's narrower gaps the two crystals' bands overlap, so charge that passes between them may make the offsets too small."]}, "run_times": ["structure search with the learned potential PET-MAD and D3 (232 atoms): 366 s on 16 vCPUs (AMD EPYC).", "r²SCAN+rVV10 potentials and edges of a bulk crystal in our DFT code, 2 runs (3 to 16 atoms): 6 s each on 16 vCPUs (AMD EPYC).", "HSE06 band edges of a bulk crystal in our DFT code, 2 runs (3 to 16 atoms): 7 to 13 s each on 16 vCPUs (AMD EPYC).", "r²SCAN+rVV10 relaxation of a slab in our DFT code, 3 runs (72 to 232 atoms): 52 to 3,212 s each on 16 vCPUs (AMD EPYC, Intel Xeon).", "r²SCAN+rVV10 single point of a slab in our DFT code (232 atoms): 501 s on 60 vCPUs (AMD EPYC).", "r²SCAN+rVV10 single point of a slab in our DFT code, 2 runs (72 to 160 atoms): 64 to 153 s each on 16 vCPUs (AMD EPYC)."]}